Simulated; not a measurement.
{"material": "Fm-3m TaN(100) on P2₁ HfZrO₄(001) [ferroelectric hafnia (100)]", "family": "metals on semiconductors and insulators", "design": {"substrate": "HfZrO4 P2_1", "film": "TaN Fm-3m", "fit": 1}, "method": "One abrupt interface between two stoichiometric slabs in vacuum, at 0 K, with the film strained to the substrate. Indices are on the axes of each space group's standard setting. Each crystal was relaxed beforehand in r²SCAN+rVV10 in VASP. The learned potential PET-MAD ranked its faces and endings, and with D3 chose the arrangement, and but for magnetic metals and some other magnets set the film's thinning and inner displacements and each slab's far face, which DFT holds as they are. r²SCAN+rVV10 in our DFT code (PAW, 480 eV, dipole correction) relaxed up to 6 Å on each side of the interface, and the same atoms of each slab alone, for up to three pairs of endings. The values are those of the pair with the highest work of separation less the cost of its two cuts, which is the potential's less what the bare slabs gain in DFT. Band edges are those of the unstrained bulk crystals in HSE06, plus any spin–orbit shift from r²SCAN in VASP, lined up by the atoms' potentials in each slab's middle, and followed to the interface along any field there.", "check_against_measurements": {"summary": "The barriers were compared with published measurements on 249 pairs, whatever face was measured and with a pair's two barriers related by its measured gap, and were 0.45 eV off for electrons and 0.53 for holes (root mean square), with the largest misses on wide gaps. Their differences between two substrates under one metal beat predicting none, though for electrons only narrowly without the gaps of over 5 eV, but those between two metals on one substrate didn't: they were 0.44 eV off against 0.38, though 70% of those measured at 0.2 eV or more had the right sign. The works were compared with those of 62 pairs, mostly from liquid drops on ceramics or glass and then raised by 28% (the median by which the solid metals' calculated surface energies exceed their liquids' measured surface tensions), and were 0.76 J/m² too high on average, most of all on nitrides, SiC and diamond, and their differences were worse than predicting none (1.04 against 0.54 J/m²). The dipole is unchecked. Where two metals' barriers were calculated to differ by 0.65 eV or more, the measured difference was typically a third of that, so a ranking of metals is the calculation's, and may not hold in real contacts. The 25 electron barriers that were calculated at 0.6 eV or less, with 1.5 eV or more for holes, were 0.5 eV too low on average. About a fifth of the library was added after this comparison: most of its magnets, ordered alloys and semimetals, every crystal of over 24 atoms, and those with Pr, Nd or a noble gas. Eleven electron barriers with those metals, seven of them Cr's, were then 0.77 eV off, or 0.43 without Cr on BN, which was 2.2 eV too low. Three more were stopped unfinished.", "properties": {"electron barrier": {"bar": "missed, with an error in a change of substrate of 0.63 eV, against a bar of 0.40 and 1.31 for predicting no change", "least_change_taken_as_resolved": "0.65 eV"}, "hole barrier": {"bar": "missed, with an error in a change of substrate of 0.80 eV, against a bar of 0.40 and 1.71 for predicting no change", "least_change_taken_as_resolved": "0.8 eV"}}, "failed": {"a barrier's change between two metals on one substrate": "an error of 0.44 eV, against a bar of 0.40 and 0.38 for predicting no change", "work of separation": "an error in a change of 1.04 J/m², against a bar of 0.45 and 0.54 for predicting no change"}}, "known_limit": "Against measurements of liquid metals on crystals with a gap, this method's works of separation did worse than predicting no change. They are those of ideal, clean faces, and can be many times the measured ones, above all on diamond, SiC and nitrides.", "warnings": ["Under this face, HfZrO₄'s ordered cell has planes with unlike shares of Hf and Zr, where a random alloy's are alike. So its bare levels and the values belong to this ordering and ending, and needn't be the alloy's.", "HfZrO₄ is a small ordered cell, which stands for a crystal whose mixed atoms are usually disordered. Its gap and band edges may differ from a random one's by a few tenths of an eV.", "Nothing tests how far the two crystals would react in time, or whether this interface could be grown. Other faces, endings or oxygen contents can give very different values."], "caution": "Some of these results are doubtful; see the notes after them.", "substrate": {"formula": "HfZrO4", "space_group": "P2_1", "lattice_lengths_A": [5.039, 5.06, 5.247], "face": "(001)", "cells_in_the_ending": 1, "outer_planes_before_relaxing": "O, O at 0.5 Å, Zr at 1.1 Å, Zr at 1.4 Å (the cut goes through a plane of O₂, and leaves it partly filled, with O)", "on_the_relaxed_bare_face": "each element's outermost atom lies at a depth of 0.0 Å for O, 0.9 Å for Zr and 3.5 Å for Hf", "hse06_gap_eV": 5.72, "r2scan_rvv10_gap_without_spin_orbit_coupling_eV": 4.6, "spin_orbit_coupling_included": true, "bare_ionisation_energy_eV": 8.51, "bare_electron_affinity_eV": 2.79}, "film": {"formula": "TaN", "space_group": "Fm-3m", "lattice_lengths_A": [4.389, 4.389, 4.389], "face": "(100)", "cells_in_the_ending": 1, "outer_planes_before_relaxing": "TaN, TaN at 2.2 Å", "on_the_relaxed_bare_face": "each element's outermost atom lies at a depth of 0.0 Å for N and 0.4 Å for Ta", "note": "The lattice lengths are the unstrained crystal's, and the bare levels the strained film's.", "bare_work_function_eV": 2.82}, "fit": "5 cells of TaN(100) on 2 of HfZrO₄(001), with [01-3] along [110], in 51.0 Å² and 156 atoms; the film is strained by +3.1% and +2.7% in the plane and −1.0% along its normal", "values": {"electron_barrier_eV": 1.06, "hole_barrier_eV": 4.66, "work_of_separation_J_per_m2": 2.53, "shortest_distance_across_A": 2.06, "interface_dipole_eV": -1.04}, "standard_errors": {"work_of_separation_J_per_m2": 0.02, "electron_barrier_eV": 0.09, "hole_barrier_eV": 0.09, "interface_dipole_eV": 0.02, "shortest_distance_across_A": 0.01}, "definitions": {"electron_barrier_eV": "The substrate's conduction edge less the Fermi level.", "hole_barrier_eV": "The Fermi level less the substrate's valence edge.", "work_of_separation_J_per_m2": "The energy to part the interface into two relaxed slabs, with the film still strained.", "shortest_distance_across_A": "The shortest distance between an atom of the substrate and one of the film.", "interface_dipole_eV": "How far joining raises the film's levels against the substrate's, from where a common vacuum level puts them.", "standard_errors": "Rough allowances for tied endings, a field in a slab, charge in r²SCAN's bands or a semimetal's gap on the k-mesh. They aren't statistical, and leave out the method's own error."}, "search": ["the learned potential PET-MAD, with D3's dispersion, relaxed 32 placings of 2 pairs of endings, and has a work of separation of 2.53 J/m² for this one", "HfZrO₄ ends, before relaxing and in one cell of its face, in O, O at 0.5 Å, Zr at 1.1 Å, Zr at 1.4 Å (the cut goes through a plane of O₂, and leaves it partly filled, with O)", "TaN ends, before relaxing and in one cell of its face, in TaN, TaN at 2.2 Å", "HfZrO₄'s indices are on its ordered cell's axes, and its (001) is the (100) face of its parent ferroelectric hafnia"], "other_endings": ["in the same DFT with HfZrO₄ ending in O, O at 0.5 Å, Hf at 1.0 Å, Hf at 1.4 Å (the cut goes through a plane of O₂, and leaves it partly filled, with O), which ranks 0.04 J/m² behind: electron barrier 0.89 eV, hole barrier 4.83 eV, dipole −1.08 eV and work of separation 2.49 J/m², with a bare ionisation energy of 8.73 eV for HfZrO₄ and Ta–O nearest across (its joined cell's furthest atom, of O, moved 2.11 Å; less sure, for a rearranged joined cell)", "another pair of endings ties with the first, in this ranking or in the potential's alone, so its values could have come first"], "bonding": "shortest distance across 2.06 Å (Ta–O, the film's atom first); contacts within 1.17 times their covalent radii and 0.7 Å of both atoms' shortest: Ta–O 9.8 per nm² at 2.06–2.29 Å, N–Zr 5.9 per nm² at 2.18–2.38 Å", "structure": {"cell_A": [[5.039, 5.06, 0.0], [-5.039, 5.06, 0.0], [0.0, 0.0, 48.0]], "symbols": "O O Hf Hf O O O O Zr Zr O O O O Hf Hf O O O O Zr Zr O O O O Hf Hf O O O O Zr Zr O O O O Hf Hf O O O O Zr Zr O O O O Hf Hf O O O O Zr Zr O O O O Hf Hf O O O O Zr Zr O O O O Hf Hf O O O O Zr Zr O O O O Hf Hf O O O O Zr Zr O O Ta N Ta N Ta N Ta N Ta N Ta N Ta N Ta N Ta N Ta N Ta N Ta N Ta N Ta N Ta N Ta N Ta N Ta N Ta N Ta N Ta N Ta N Ta N Ta N Ta N Ta N Ta N Ta N Ta N Ta N", "substrate_atoms": 96, "positions_from_the_learned_potential_A": [[0.01, 6.28, 7.39], [2.49, 3.9, 7.58], [1.21, 2.5, 8.32], [3.81, 5.09, 8.51], [-2.33, 6.63, 9.19], [0.1, 3.77, 9.43], [0.1, 1.25, 9.98], [2.78, 4.21, 10.32], [-1.21, 7.57, 10.93], [1.19, 5.07, 11.22], [-2.87, 6.83, 11.81], [-0.18, 8.85, 12.25], [-0.2, 6.32, 12.55], [2.17, 4.34, 13.03], [1.16, 2.52, 13.55], [3.87, 5.05, 13.89], [-2.18, 6.87, 14.41], [0.2, 3.78, 14.94], [0.19, 1.25, 15.11], [2.89, 4.36, 15.65], [-1.18, 7.57, 16.18], [1.18, 5.04, 16.51], [-2.9, 6.89, 17.04], [-0.2, 8.84, 17.58], [-0.21, 6.31, 17.75], [2.17, 4.34, 18.28], [1.16, 2.52, 18.8], [3.87, 5.05, 19.14], [-2.18, 6.87, 19.66], [0.2, 3.78, 20.18], [0.19, 1.25, 20.35], [2.9, 4.36, 20.9], [-1.18, 7.57, 21.43], [1.18, 5.04, 21.76], [-2.9, 6.89, 22.29], [-0.16, 8.86, 22.87], [-0.19, 6.33, 22.97], [2.18, 4.31, 23.57], [1.12, 2.51, 24.04], [3.85, 5.08, 24.44], [-2.22, 6.71, 24.9], [-0.15, 3.64, 25.32], [0.35, 1.21, 25.65], [2.72, 4.24, 26.15], [-1.44, 7.56, 26.56], [1.82, 6.07, 27.01], [-3.12, 6.69, 27.6], [0.27, 7.75, 27.69], [0.01, 1.22, 7.39], [-2.55, 3.9, 7.58], [1.21, 7.56, 8.32], [-1.23, 5.09, 8.51], [2.71, 6.63, 9.19], [0.1, 8.83, 9.43], [0.1, 6.31, 9.98], [-2.26, 4.21, 10.32], [-1.21, 2.51, 10.93], [-3.85, 5.07, 11.22], [2.17, 6.83, 11.81], [-0.18, 3.79, 12.25], [-0.2, 1.26, 12.55], [-2.87, 4.34, 13.03], [1.16, 7.58, 13.55], [-1.17, 5.05, 13.89], [2.86, 6.87, 14.41], [0.2, 8.84, 14.94], [0.19, 6.31, 15.11], [-2.15, 4.36, 15.65], [-1.18, 2.51, 16.18], [-3.86, 5.04, 16.51], [2.14, 6.89, 17.04], [-0.2, 3.78, 17.58], [-0.21, 1.25, 17.75], [-2.87, 4.34, 18.28], [1.16, 7.58, 18.8], [-1.17, 5.05, 19.14], [2.86, 6.87, 19.66], [0.2, 8.84, 20.18], [0.19, 6.31, 20.35], [-2.14, 4.36, 20.9], [-1.18, 2.51, 21.43], [-3.86, 5.04, 21.76], [2.14, 6.89, 22.29], [-0.16, 3.8, 22.79], [-0.26, 1.28, 23.05], [-2.81, 4.26, 23.68], [1.16, 7.57, 24.04], [-1.07, 5.07, 24.27], [2.69, 6.72, 25.19], [0.12, 8.84, 25.46], [0.17, 6.29, 25.59], [-2.22, 3.53, 27.44], [-0.25, 2.74, 27.14], [-4.07, 4.77, 27.2], [4.0, 5.86, 27.68], [0.66, 4.57, 27.7], [0.09, 2.73, 40.3], [1.08, 4.75, 40.61], [0.89, 4.7, 38.36], [-0.13, 2.67, 38.22], [0.15, 2.77, 36.08], [1.18, 4.81, 36.15], [0.78, 4.66, 33.98], [-0.03, 2.54, 33.91], [-0.17, 2.85, 31.73], [1.1, 4.77, 31.86], [0.67, 4.66, 29.74], [-0.06, 2.58, 29.53], [2.11, 6.78, 40.3], [-1.94, 3.74, 40.61], [-2.13, 3.68, 38.36], [1.89, 6.72, 38.22], [2.17, 6.82, 36.08], [-1.84, 3.8, 36.15], [-2.01, 3.52, 33.97], [1.79, 6.68, 33.94], [2.16, 6.8, 31.75], [-2.16, 3.88, 31.86], [-2.12, 3.59, 29.68], [1.88, 6.61, 29.54], [-3.94, 4.76, 40.3], [-2.95, 6.78, 40.61], [-3.14, 6.72, 38.36], [-4.16, 4.7, 38.22], [-3.88, 4.8, 36.08], [-2.85, 6.83, 36.15], [-3.07, 6.75, 33.99], [-4.12, 4.67, 33.92], [-4.17, 4.63, 31.68], [-3.13, 6.74, 31.81], [-2.87, 6.85, 29.69], [-4.08, 4.71, 29.46], [3.12, 3.75, 40.3], [4.1, 5.77, 40.61], [3.91, 5.71, 38.36], [2.89, 3.69, 38.22], [3.17, 3.78, 36.08], [4.21, 5.82, 36.15], [3.84, 5.72, 34.0], [2.82, 3.74, 33.94], [3.13, 3.67, 31.76], [4.06, 5.76, 31.87], [3.91, 5.58, 29.72], [2.87, 3.76, 29.53], [-0.92, 5.77, 40.3], [0.07, 7.79, 40.61], [-0.12, 7.73, 38.36], [-1.14, 5.71, 38.22], [-0.86, 5.81, 36.08], [0.17, 7.84, 36.15], [-0.23, 7.68, 34.0], [-1.2, 5.63, 33.96], [-0.97, 5.76, 31.79], [0.11, 7.68, 31.88], [-0.16, 7.72, 29.73], [-1.16, 5.68, 29.59]], "relaxed_positions_A": [[0.01, 6.28, 7.39], [2.49, 3.9, 7.58], [1.21, 2.5, 8.32], [3.81, 5.09, 8.51], [-2.33, 6.63, 9.19], [0.1, 3.77, 9.43], [0.1, 1.25, 9.98], [2.78, 4.21, 10.32], [-1.21, 7.57, 10.93], [1.19, 5.07, 11.22], [-2.87, 6.83, 11.81], [-0.18, 8.85, 12.25], [-0.2, 6.32, 12.55], [2.17, 4.34, 13.03], [1.16, 2.52, 13.55], [3.87, 5.05, 13.89], [-2.18, 6.87, 14.41], [0.2, 3.78, 14.94], [0.19, 1.25, 15.11], [2.89, 4.36, 15.65], [-1.18, 7.57, 16.18], [1.18, 5.04, 16.51], [-2.9, 6.89, 17.04], [-0.2, 8.84, 17.58], [-0.21, 6.31, 17.75], [2.17, 4.34, 18.28], [1.16, 2.52, 18.8], [3.87, 5.05, 19.14], [-2.18, 6.87, 19.66], [0.2, 3.78, 20.18], [0.19, 1.25, 20.35], [2.9, 4.36, 20.9], [-1.18, 7.57, 21.43], [1.18, 5.04, 21.76], [-2.9, 6.89, 22.29], [-0.18, 8.85, 22.82], [-0.2, 6.33, 22.95], [2.16, 4.34, 23.53], [1.09, 2.52, 24.06], [3.84, 5.1, 24.47], [-2.23, 6.73, 24.87], [-0.19, 3.64, 25.28], [0.32, 1.22, 25.59], [2.68, 4.22, 26.08], [-1.49, 7.55, 26.57], [1.76, 6.0, 27.03], [-3.11, 6.63, 27.57], [0.24, 7.71, 27.65], [0.01, 1.22, 7.39], [-2.55, 3.9, 7.58], [1.21, 7.56, 8.32], [-1.23, 5.09, 8.51], [2.71, 6.63, 9.19], [0.1, 8.83, 9.43], [0.1, 6.31, 9.98], [-2.26, 4.21, 10.32], [-1.21, 2.51, 10.93], [-3.85, 5.07, 11.22], [2.17, 6.83, 11.81], [-0.18, 3.79, 12.25], [-0.2, 1.26, 12.55], [-2.87, 4.34, 13.03], [1.16, 7.58, 13.55], [-1.17, 5.05, 13.89], [2.86, 6.87, 14.41], [0.2, 8.84, 14.94], [0.19, 6.31, 15.11], [-2.15, 4.36, 15.65], [-1.18, 2.51, 16.18], [-3.86, 5.04, 16.51], [2.14, 6.89, 17.04], [-0.2, 3.78, 17.58], [-0.21, 1.25, 17.75], [-2.87, 4.34, 18.28], [1.16, 7.58, 18.8], [-1.17, 5.05, 19.14], [2.86, 6.87, 19.66], [0.2, 8.84, 20.18], [0.19, 6.31, 20.35], [-2.14, 4.36, 20.9], [-1.18, 2.51, 21.43], [-3.86, 5.04, 21.76], [2.14, 6.89, 22.29], [-0.19, 3.8, 22.75], [-0.26, 1.27, 23.02], [-2.85, 4.28, 23.64], [1.13, 7.57, 24.07], [-1.1, 5.08, 24.26], [2.66, 6.73, 25.18], [0.08, 8.83, 25.43], [0.14, 6.26, 25.58], [-2.23, 3.59, 27.36], [-0.35, 2.71, 27.12], [-4.05, 4.73, 27.24], [3.98, 5.85, 27.63], [0.67, 4.46, 27.69], [0.01, 2.37, 40.28], [0.99, 4.39, 40.59], [0.8, 4.34, 38.34], [-0.22, 2.31, 38.2], [0.06, 2.41, 36.07], [1.09, 4.45, 36.13], [0.86, 4.62, 33.99], [0.05, 2.52, 33.88], [-0.16, 2.36, 31.69], [0.88, 4.54, 31.8], [1.09, 4.42, 29.71], [-0.1, 2.58, 29.48], [2.02, 6.42, 40.28], [-2.03, 3.38, 40.59], [-2.22, 3.32, 38.34], [1.8, 6.36, 38.2], [2.08, 6.46, 36.07], [-1.93, 3.43, 36.13], [-2.08, 3.22, 33.99], [1.74, 6.53, 33.82], [2.09, 6.55, 31.62], [-1.99, 3.59, 31.83], [-2.22, 3.48, 29.65], [1.84, 6.51, 29.32], [-4.03, 4.4, 40.28], [-3.04, 6.42, 40.59], [-3.23, 6.36, 38.34], [-4.25, 4.34, 38.2], [-3.97, 4.44, 36.07], [-2.94, 6.47, 36.13], [-2.97, 6.6, 33.97], [-4.12, 4.44, 33.9], [-4.1, 4.3, 31.63], [-3.29, 6.4, 31.85], [-3.0, 6.7, 29.71], [-4.11, 4.71, 29.41], [3.03, 3.38, 40.28], [4.02, 5.4, 40.59], [3.83, 5.35, 38.34], [2.81, 3.33, 38.2], [3.09, 3.42, 36.07], [4.12, 5.46, 36.13], [3.87, 5.67, 33.98], [2.87, 3.66, 33.87], [2.95, 3.39, 31.68], [4.02, 5.33, 31.88], [3.87, 5.69, 29.72], [3.05, 3.61, 29.37], [-1.0, 5.41, 40.28], [-0.02, 7.43, 40.59], [-0.21, 7.37, 38.34], [-1.22, 5.35, 38.2], [-0.95, 5.45, 36.07], [0.09, 7.48, 36.13], [-0.32, 7.45, 34.02], [-1.19, 5.32, 33.91], [-1.23, 5.72, 31.77], [0.0, 7.43, 31.85], [-0.16, 7.59, 29.69], [-1.09, 5.53, 29.68]], "largest_force_eV_per_A": 0.019}, "notes_on_the_results": {"warnings": ["HfZrO₄'s bare levels, and so the dipole, are those of its partly filled plane, and may be far from a real surface's. So may the line-up, where the crystals hardly bond.", "The joined cell has rearranged, moving an atom of O in HfZrO₄ by 2.1 Å, and another search could end elsewhere."]}, "run_times": ["structure search with the learned potential PET-MAD and D3 (156 atoms): 590 s on 16 vCPUs (AMD EPYC).", "r²SCAN+rVV10 potentials and edges of a bulk crystal in our DFT code (12 atoms): 9 s on 16 vCPUs (AMD EPYC).", "HSE06 band edges of a bulk crystal in our DFT code (12 atoms): 15 s on 16 vCPUs (Intel Xeon).", "r²SCAN+rVV10 relaxation of a slab in our DFT code, 6 runs (60 to 156 atoms): 72 to 1,086 s each on 16 vCPUs (Intel Xeon).", "r²SCAN+rVV10 single point of a slab in our DFT code, 2 runs (156 atoms): 252 to 346 s each on 60 vCPUs (AMD EPYC).", "r²SCAN+rVV10 single point of a slab in our DFT code, 3 runs (60 to 96 atoms): 87 to 257 s each on 16 vCPUs (Intel Xeon)."]}